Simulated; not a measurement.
{"formula": "InSnTe3", "space_group": "P-31m", "property": "effective masses", "method": {"name": "r²SCAN+rVV10 without spin–orbit coupling or phonons, as the bare bands' conductivity masses, averaged over each edge's carriers at 300 K", "program": "The DFT code and BoltzTraP2 26.3.1", "known_error": "In our tests against HSE06 with spin–orbit coupling, r²SCAN's mean masses were 8% off for the electrons of 12 semiconductors and 13% off for the holes of nine, which were mostly too light."}, "notes": ["A carrier's mass is the harmonic mean over directions.", "The distance to the next band is the least at one k-point, among the states within 0.1 eV of the edge.", "Spin–orbit coupling on its heavy atoms can change the masses markedly.", "Coordinates of k are in the reciprocal axes of the conventional cell."], "caution": "The crystal's structure or ground state is in some doubt; see the notes after the results.", "values": {"electron_mass_mₑ": 0.26, "electron_masses_by_direction_mₑ": {"in the ab plane": 0.24, "along c": 0.3}, "electron_density_of_states_mass_mₑ": 0.27, "effective_density_of_conduction_states_at_300_K_per_cm3": 3.5e+18, "conduction_bottom_at": "Γ", "distance_to_the_next_conduction_band_eV": 0.0, "hole_mass_mₑ": 0.73, "hole_masses_by_direction_mₑ": {"in the ab plane": 1.6, "along c": 0.35}, "hole_density_of_states_mass_mₑ": 3.4, "effective_density_of_valence_states_at_300_K_per_cm3": 1.6e+20, "valence_top_at": "near k = (0.27, 0.27, 0.07)", "distance_to_the_next_valence_band_eV": 0.17}, "structure": {"cell": {"a": 7.329, "c": 7.404}, "sites": [["In", "2c", "1/3", "2/3", 0], ["Sn", "2e", 0, 0, 0.185], ["Te", "6k", 0.3675, 0, 0.2613]], "relaxed_in": "r²SCAN+rVV10", "starting_structure": "a guess, made by putting other elements into another crystal's structure, and relaxing or resizing it with learned potentials"}, "ground_state": {"method": "r²SCAN+rVV10", "program": "dft", "energy_above_hull_meV_per_atom": 65, "magnetic_order": "none"}, "notes_on_the_results": {"notes": ["The remaining notes are on the crystal's structure and ground state.", "In r²SCAN+rVV10, a gap as narrow as this crystal's is often half the real one, or less."]}, "run_times": {"this_property": ["r²SCAN+rVV10 single point with band energies, 6 runs (10 atoms, 81 k-points): from 20 s (bands at 256 k-points) to 45 s (bands at 320 k-points) on 16 vCPUs (Intel Xeon), summing to 2.7 min.", "r²SCAN+rVV10 single point with band energies (10 atoms, 81 k-points, bands at 1 k-point): 13 s on 4 vCPUs (Intel Xeon).", "BoltzTraP2, band interpolation and Boltzmann transport (10 atoms, 6 bands, 686 irreducible k-points): 15 s on 4 vCPUs (AMD EPYC).", "Together these used 45 vCPU-minutes."]}}